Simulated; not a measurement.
{"subject": "Segregation of H to the Σ27 (115)[1-10] symmetric tilt boundary of Cu (fcc)", "series": ["Guests at the Σ27 (115)[1-10] symmetric tilt boundary of Cu (fcc), in which the guest changes", "H at the grain boundaries of Cu (fcc), in which the boundary changes", "H at the Σ27 (115)[1-10] symmetric tilt boundary of fcc metals, in which the host changes"], "method": "Plane-wave PAW r²SCAN, at a cutoff of 510 eV, with no spin–orbit coupling, zero-point energy or entropy. The periodic cell has 216 sites and one guest for every 1.00 nm² of the boundary, 7.6 Å from its images. Its size is fixed, and its second boundary, whose atoms are held, is 12.5 Å away. The learned potential PET-MAD proposed forms at the boundary from 68 starts. r²SCAN relaxed 8 of those forms, mostly the likeliest to be lowest. The perfect crystal, in a cell of 108 sites, was searched likewise. The starts had the guest both on sites and in holes, and an atom that it replaces goes to the perfect crystal. A guest beside a vacancy wasn't tried, and a large one may lie lower there. Relaxations ran to 0.015 eV/Å, looser than the program's default, on 3 k-points with a Gaussian smearing of 0.25 eV. Each energy is a single point on 24 k-points, at a smearing of 0.15 eV, with a search for lower electronic states, extrapolated to no smearing. In those the program solves a few k-points and interpolates to the rest, which isn't its default, and the search's trials take a coarser mesh. The other cells' meshes are about as dense. The other methods are such single points on r²SCAN's lowest structures, scaled to their own volume of Cu: PBEsol (480 eV, lengths × 0.9964) and RPBE (480 eV, lengths × 1.0269). Neighbours are an element's atoms up to 1.25 times as far as its nearest. A segregation energy is a form's energy less that of the guest's lowest form in the perfect crystal, so a negative one means that the boundary binds it. Whether the guest would dissolve or precipitate isn't tested.", "known_errors": "In our tests on 14 cases in metals, twice the area moved the lowest segregation energy by 0.04 eV on average (6% of the mean size, and at most 0.20 eV), and the change in the work of separation by 0.05 eV on average (5% of the mean size, and at most 0.39 eV). Harder searches on other potentials found a form over 0.05 eV lower, in the bulk or at the boundary, in none of 40 random cases, and on the faces in 1 of 40.", "lab_check": "This sort missed its lab check, of segregation energies in metals. Differences between guests' enthalpies in one metal were off by 0.43 eV, or 139% of their measured size. The median of three of our higher-energy boundaries stood for a polycrystal. Ours is the lowest site's energy at 0 K, while a measurement is made hot, and averages over many sites.", "clean_boundary": {"method": "r²SCAN", "crystal": "fcc", "sigma": 27, "disorientation_deg": 31.59, "energy_J_m2": 0.767, "excess_volume_A": 0.1, "work_of_separation_J_m2": 3.08, "roomiest_hole_radius_A": 1.9, "roomiest_hole_radius_in_the_bulk_A": 1.79, "repeat_in_coincidence_cells": 2, "found_by": "A search of 4,129 trials on interatomic potentials, ranked by the learned PET-MAD, varied the grains' slide, the boundary's number of atoms and its repeat, at the crystal's composition. r²SCAN relaxed the lowest candidates, and this is the lowest of those that ended soundly, or the simplest that ties with it. Another form lies within 3% of its energy."}, "in_the_perfect_crystal": [{"form": "interstitial", "r²SCAN": {"nearest_site_of_the_clean_cell_A": 1.79, "guest_to_neighbours_A": {"Cu": [1.83, 1.83, 1.83, 1.83, 1.83, 1.83]}, "guest_Voronoi_volume_A3": 6.1, "largest_move_of_the_host_A": 0.04, "guest_Bader_charge_e": -0.28}}, {"form": "interstitial", "r²SCAN": {"nearest_site_of_the_clean_cell_A": 1.55, "guest_to_neighbours_A": {"Cu": [1.64, 1.64, 1.64, 1.64]}, "guest_Voronoi_volume_A3": 7.0, "largest_move_of_the_host_A": 0.09, "guest_Bader_charge_e": -0.3, "above_the_lowest_eV": 0.21}}], "at_the_boundary": [{"form": "interstitial, 2.8 Å from the plane", "such_places_per_nm2": 6.02, "r²SCAN": {"nearest_site_of_the_clean_cell_A": 1.79, "guest_to_neighbours_A": {"Cu": [1.84, 1.84, 1.85, 1.87, 1.88, 1.89]}, "guest_Voronoi_volume_A3": 6.5, "largest_move_of_the_host_A": 0.07, "guest_Bader_charge_e": -0.29, "segregation_energy_eV": -0.14}}, {"form": "interstitial, 1.7 Å from the plane", "such_places_per_nm2": 6.02, "r²SCAN": {"nearest_site_of_the_clean_cell_A": 1.7, "guest_to_neighbours_A": {"Cu": [1.76, 1.8, 1.88, 1.89, 1.97, 1.98]}, "guest_Voronoi_volume_A3": 6.7, "largest_move_of_the_host_A": 0.11, "guest_Bader_charge_e": -0.28, "segregation_energy_eV": -0.12}}, {"form": "interstitial, 3.5 Å from the plane", "such_places_per_nm2": 6.02, "r²SCAN": {"nearest_site_of_the_clean_cell_A": 1.72, "guest_to_neighbours_A": {"Cu": [1.82, 1.82, 1.86, 1.86, 1.92, 1.92]}, "guest_Voronoi_volume_A3": 6.6, "largest_move_of_the_host_A": 0.1, "guest_Bader_charge_e": -0.28, "segregation_energy_eV": -0.11}}, {"form": "interstitial, 0.8 Å from the plane", "such_places_per_nm2": 6.02, "r²SCAN": {"nearest_site_of_the_clean_cell_A": 1.77, "guest_to_neighbours_A": {"Cu": [1.82, 1.84, 1.84, 1.85, 1.86, 1.87]}, "guest_Voronoi_volume_A3": 6.4, "largest_move_of_the_host_A": 0.08, "guest_Bader_charge_e": -0.28, "segregation_energy_eV": -0.05}}, {"form": "interstitial, 1.5 Å from the plane", "such_places_per_nm2": 6.02, "r²SCAN": {"nearest_site_of_the_clean_cell_A": 1.56, "guest_to_neighbours_A": {"Cu": [1.7, 1.7, 1.71, 1.71]}, "guest_Voronoi_volume_A3": 7.3, "largest_move_of_the_host_A": 0.14, "guest_Bader_charge_e": -0.29, "segregation_energy_eV": -0.02}}, {"form": "interstitial, 2.0 Å from the plane", "such_places_per_nm2": 6.02, "r²SCAN": {"nearest_site_of_the_clean_cell_A": 1.51, "guest_to_neighbours_A": {"Cu": [1.67, 1.67, 1.67, 1.7]}, "guest_Voronoi_volume_A3": 7.3, "largest_move_of_the_host_A": 0.16, "guest_Bader_charge_e": -0.31, "segregation_energy_eV": -0.01}}], "lowest_form": {"segregation_energy_eV": {"r²SCAN": -0.14, "PBEsol": -0.13, "RPBE": -0.1}, "agreement": "The methods agree on the sign. In r²SCAN, PBEsol and RPBE the boundary binds the guest. They span 0.04 eV, or 29% of the largest."}, "cohesion": {"method": "The cell is parted at the weakest cut that was found for the clean boundary (others may be as weak) by 13 Å of vacuum, with a dipole correction, and relaxed. The change in the work of separation is the guest's energy on the faces less that in its lowest form at the boundary (Rice and Wang's measure), so a positive one strengthens it and a negative one embrittles it. This is ideal brittle parting, with no plasticity, and it matters only as far as the guest gathers there. r²SCAN relaxed 7 of the potential's forms on the faces.", "lab_check": "This sort passed its lab check, of the sign of a guest's effect on cohesion in metals. Most of those measurements are loose, and the size of the change is unchecked.", "with_the_guest_in_its_lowest_form_on_or_just_under_either_face": {"form": "added, 0.6 Å beyond the outermost plane of a face", "r²SCAN": {"guest_to_neighbours_A": {"Cu": [1.7, 1.7, 1.81]}, "largest_move_of_the_host_A": 0.12, "guest_Bader_charge_e": -0.32, "change_in_work_function_eV": 0.04, "segregation_energy_eV": -0.79}, "change_in_work_of_separation_eV_per_guest": {"r²SCAN": -0.65, "PBEsol": -0.56, "RPBE": -0.55}, "at_this_coverage": {"r²SCAN": {"J_m2": -0.1, "percent_of_the_clean_work": -3.4}}, "agreement": "The methods agree on the sign. In r²SCAN, PBEsol and RPBE it lowers the work of separation of the boundary. They span 0.10 eV, or 15% of the largest."}, "with_the_guest_left_where_that_cut_finds_it": "That cut misses the guest, which stays 2.8 Å under a face."}, "structure": {"about": "The lowest form at the boundary, relaxed in r²SCAN, in Å, from the guest outwards. The boundary is normal to z.", "cell": [[7.585, 0.0, 0.0], [0.0, 13.138, 0.0], [0.0, 0.0, 24.966]], "atoms": "H 0.00 0.00 0.00; Cu 1.29 -1.30 -0.20; Cu -1.29 -1.30 -0.20; Cu 0.00 -0.05 1.85; Cu 1.28 1.36 0.17; Cu -1.29 1.35 0.17; Cu 0.00 0.46 -1.84; Cu 0.01 -1.92 -2.46; Cu 2.54 -0.07 1.82; Cu -2.54 -0.07 1.82; Cu -2.54 0.45 -1.81; Cu 2.54 0.45 -1.81; Cu 0.00 2.90 -1.44; Cu -0.01 2.50 2.11; Cu 0.00 -3.32 0.80; Cu 1.26 -2.13 2.53; Cu -1.27 -2.13 2.53; Cu -2.52 -1.91 -2.44; Cu -3.79 -1.25 -0.20; Cu 2.53 -1.91 -2.44; Cu 3.79 1.33 0.17; Cu 1.25 3.84 0.52; Cu -1.27 3.83 0.52; Cu -1.26 -0.25 -3.87; Cu 1.28 -0.25 -3.87; Cu 2.52 2.88 -1.44; Cu -2.53 2.88 -1.44; Cu 2.52 2.48 2.09; Cu -2.54 2.48 2.09; Cu 1.26 -3.71 -1.36; Cu -1.26 -3.71 -1.36; Cu 1.26 1.29 3.77; Cu -1.27 1.29 3.77; Cu 2.53 -3.30 0.79; Cu -2.53 -3.31 0.79; Cu -1.26 2.14 -3.44; Cu 1.27 2.14 -3.44; Cu 0.00 -0.79 4.21; Cu 2.53 -0.79 4.21; Cu -2.53 -0.79 4.21; Cu 3.79 -2.14 2.53; Cu -0.01 5.30 -1.01; Cu -1.25 -2.67 -4.52; Cu -0.01 -4.09 3.53; Cu 1.28 -2.67 -4.52; Cu 3.78 3.83 0.52; Cu -3.78 -0.25 -3.88; Cu -3.79 -3.72 -1.36; Cu 3.78 1.30 3.78; Cu -3.79 2.14 -3.45; Cu -0.01 -5.55 -0.28; Cu 1.26 4.44 3.10; Cu -1.27 4.44 3.10; Cu 1.26 4.53 -3.01; Cu -1.27 4.53 -3.01; Cu 0.00 -4.43 -3.44; Cu 0.01 1.39 -5.45; Cu 1.26 -5.30 1.86; Cu -1.27 -5.30 1.86; Cu 0.00 3.29 4.85; Cu 1.25 -2.73 5.10; Cu -1.28 -2.73 5.10; Cu -0.01 5.77 1.41; Cu 2.52 5.30 -1.01; Cu 0.02 -1.02 -5.87; Cu -2.54 5.30 -1.01; Cu 2.52 -4.09 3.53; Cu -2.54 -4.09 3.53; Cu -0.01 1.03 5.90; Cu 2.52 -5.55 -0.28; Cu -2.53 -5.55 -0.28; Cu -2.52 -4.43 -3.43; Cu 2.53 -4.43 -3.43; Cu -2.52 1.39 -5.45; Cu 2.54 1.39 -5.45; Cu 0.01 3.83 -5.08; Cu 2.52 3.29 4.85; Cu -2.53 3.29 4.85; Cu 2.53 5.77 1.41; Cu -2.54 5.77 1.41; Cu -2.51 -1.02 -5.87; Cu -3.78 -2.66 -4.52; Cu 2.54 -1.02 -5.87; Cu 2.52 1.03 5.90; Cu -2.53 1.03 5.90; Cu 3.79 4.43 3.09; Cu 3.79 4.52 -3.01; Cu 1.26 -6.20 -2.36; Cu -0.01 -1.27 6.63; Cu -1.27 -6.20 -2.36; Cu 3.79 -5.29 1.86; Cu -2.52 3.83 -5.08; Cu 2.53 3.83 -5.08; Cu 3.78 -2.73 5.10; Cu 2.52 -1.27 6.63; Cu -2.54 -1.27 6.63; Cu 0.01 -3.32 -6.60; Cu -1.25 0.44 -7.39; Cu 1.28 0.44 -7.39; Cu 0.00 6.49 3.82; Cu 0.00 6.19 -4.44; Cu 3.79 -6.20 -2.36; Cu -1.26 -5.15 -5.51; Cu 1.27 -5.15 -5.51; Cu 1.26 -5.23 5.44; Cu -1.27 -5.23 5.44; Cu 1.26 2.86 6.99; Cu -1.26 2.86 6.99; Cu -1.25 2.94 -7.05; Cu 1.28 2.94 -7.05; Cu -2.52 -3.32 -6.59; Cu 2.54 -3.32 -6.60; Cu 2.53 6.49 3.82; Cu -2.53 6.49 3.82; Cu 0.00 -3.68 7.04; Cu -1.26 5.33 5.82; Cu 1.27 5.33 5.82; Cu -2.53 6.19 -4.44; Cu 2.53 6.19 -4.44; Cu 1.26 0.37 7.98; Cu -1.27 0.37 7.98; Cu -3.77 0.44 -7.39; Cu 2.53 -3.68 7.05; Cu -2.53 -3.68 7.05; Cu 0.02 -1.50 -8.29; Cu -3.78 -5.15 -5.51; Cu 3.79 -5.23 5.44; Cu -3.79 2.86 6.99; Cu -3.78 2.94 -7.05; Cu -3.79 5.32 5.82; Cu -1.25 5.53 -6.67; Cu 1.27 5.53 -6.67; Cu -2.51 -1.50 -8.29; Cu 2.54 -1.50 -8.29; Cu 3.79 0.37 7.98; Cu 1.26 -2.05 8.63; Cu -1.27 -2.05 8.62; Cu 0.02 1.79 -8.97; Cu 0.01 4.66 8.04; Cu 0.00 2.14 9.05; Cu -3.78 5.53 -6.67; Cu 0.01 -5.57 -7.65; Cu -2.51 1.79 -8.97; Cu 2.54 1.79 -8.97; Cu -1.25 -3.58 -8.73; Cu 1.28 -3.58 -8.73; Cu 0.01 -6.11 7.41; Cu -2.52 4.66 8.04; Cu -2.52 2.14 9.05; Cu 2.54 4.66 8.04; Cu 2.53 2.14 9.05; Cu 3.79 -2.04 8.62; Cu 0.02 4.35 -8.68; Cu -2.52 -5.57 -7.65; Cu 2.54 -5.57 -7.65; Cu -2.52 -6.11 7.41; Cu 2.53 -6.11 7.41; Cu -2.51 4.35 -8.68; Cu 2.54 4.35 -8.68; Cu -1.25 -0.16 -9.96; Cu 1.28 -0.16 -9.96; Cu 0.00 -0.39 10.06; Cu -1.26 -4.43 9.05; Cu 1.27 -4.43 9.05; Cu -3.78 -3.58 -8.73; Cu -2.53 -0.39 10.06; Cu 2.53 -0.39 10.06; Cu -3.78 -0.16 -9.96; Cu -3.79 -4.43 9.05; Cu 0.02 -2.22 -10.69; Cu -1.25 3.91 10.12; Cu 1.28 3.91 10.12; Cu 0.01 -2.75 10.69; Cu -1.25 2.99 -10.64; Cu 1.28 2.99 -10.64; Cu -2.51 -2.22 -10.69; Cu 2.54 -2.22 -10.69; Cu -1.26 1.42 11.11; Cu 1.27 1.42 11.12; Cu -2.52 -2.75 10.69; Cu 2.53 -2.75 10.69; Cu -1.25 6.41 -9.40; Cu 0.02 -4.78 -10.40; Cu 1.28 6.41 -9.40; Cu -1.25 6.32 9.47; Cu 1.28 6.32 9.47; Cu -3.78 3.91 10.12; Cu -3.78 2.99 -10.64; Cu -2.51 -4.78 -10.40; Cu 2.54 -4.78 -10.40; Cu 0.01 1.00 -11.72; Cu -3.78 1.42 11.12; Cu -3.78 6.41 -9.40; Cu -3.78 6.32 9.47; Cu -2.52 1.00 -11.72; Cu 2.54 1.00 -11.72; Cu 0.02 5.07 -11.08; Cu 0.01 -5.18 11.05; Cu -1.26 -1.05 12.28; Cu 1.27 -1.05 12.29; Cu -2.51 5.07 -11.08; Cu 2.54 5.07 -11.08; Cu -2.52 -5.18 11.05; Cu 2.54 -5.18 11.05; Cu 0.01 3.25 12.20; Cu 0.02 5.55 11.47; Cu -2.51 3.25 12.20; Cu 2.54 3.25 12.20; Cu -3.78 -1.05 12.28; Cu -1.25 -3.64 -12.31; Cu 1.28 -3.64 -12.31; Cu -2.51 5.55 11.47; Cu 2.55 5.55 11.47; Cu -3.78 -3.64 -12.31; Cu -1.24 -6.13 -11.97; Cu 1.28 -6.13 -11.97; Cu -3.77 -6.13 -11.97"}, "run_times": ["relaxations with the learned potential PET-MAD, which propose the guest's sites, 4 runs (108 to 216 atoms): 102 to 427 s each on 16 vCPUs (AMD EPYC, Intel Xeon).", "r²SCAN relaxation, 4 runs (108 to 109 atoms): 88 to 108 s each on 8 vCPUs (AMD EPYC).", "r²SCAN single point, with a search for lower electronic states, in the DFT code, 3 runs (108 to 216 atoms): 36 to 94 s each on one H200.", "r²SCAN single point, with a search for lower electronic states, in the DFT code, 2 runs (109 atoms): 390 to 593 s each on 16 vCPUs (AMD EPYC, Intel Xeon).", "PBEsol stresses of the perfect crystal, for its lattice, in the DFT code (1 atoms): 4 s on 16 vCPUs (AMD EPYC).", "PBEsol single point, with a search for lower electronic states, in the DFT code, 2 runs (108 to 109 atoms): 22 s each on one H200.", "RPBE stresses of the perfect crystal, for its lattice, in the DFT code (1 atoms): 5 s on 16 vCPUs (AMD EPYC).", "RPBE single point, with a search for lower electronic states, in the DFT code (109 atoms): 28 s on one H200.", "RPBE single point, with a search for lower electronic states, in the DFT code, 6 runs (108 to 217 atoms): 30 to 59 s each on one H100.", "r²SCAN relaxation, 10 runs (216 to 217 atoms): 166 to 653 s each on 16 vCPUs (AMD EPYC, AMD EPYC 9755, Intel Xeon).", "r²SCAN single point, with a search for lower electronic states, in the DFT code, 6 runs (217 atoms): 881 to 1,424 s each on 32 vCPUs (AMD EPYC 9755, Intel Xeon).", "PBEsol single point, with a search for lower electronic states, in the DFT code, 5 runs (216 to 217 atoms): 34 to 49 s each on one H100.", "r²SCAN relaxation (216 atoms): 16 s on one H200.", "r²SCAN relaxation, 8 runs (216 to 217 atoms): 14 to 27 s each on one H100.", "r²SCAN single point, with a search for lower electronic states, in the DFT code, 3 runs (217 atoms): 97 to 121 s each on one H100."]}